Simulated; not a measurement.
{"series": "Single impacts of Ar at 25 eV on a rearranged form of bare monoclinic HfO₂(001), along the normal", "what_changes": "the aim", "about": "These values are gathered from the members' own records, and the series may have further members that aren't given here. A pair of members is compared in the methods that have both. The methods disagree on it if two put it in opposite orders, each by more than any stated margin, and it's otherwise too close to tell if one is within that margin. Signs are counted likewise. A percentage is null where the mean size is within the margin. Agreement between methods doesn't show that they're right.", "quantities": [{"quantity": "the share of its energy that the projectile takes away, in %", "methods_and_checks": ["Each value is from one trajectory of a neutral atom into a slab at rest, by Born–Oppenheimer dynamics in VASP in the functional that is named. It hasn't been checked against measurements. The periodic cells are small, which can change what leaves and the damage. Such cells were tested against much larger ones with Ar, on a learned potential. Where either cell lost an atom off its top, both lost as many in about 70%. The counts of broken bonds differed by 28% of their mean. Bonds are judged by distance."], "members": [{"member": "a point 0.1 Å from the highest Hf atom", "note": "In r²SCAN: The Ar is reflected, and keeps 12.15 eV (48.6% of its energy). Nothing else leaves within 297 fs. No bond is left broken or new.", "r²SCAN": 48.6}, {"member": "point 1 of an evenly scattered sequence", "note": "In r²SCAN: The Ar is reflected, and keeps 2.32 eV (9.3% of its energy). Nothing else leaves within 302 fs. No bond is left broken or new. Its own record lists a doubt.", "r²SCAN": 9.3}]}, {"quantity": "the projectile's greatest depth beneath the host's highest atom, in Å", "methods_and_checks": ["Each value is from one trajectory of a neutral atom into a slab at rest, by Born–Oppenheimer dynamics in VASP in the functional that is named. It hasn't been checked against measurements."], "members": [{"member": "a point 0.1 Å from the highest Hf atom", "r²SCAN": -0.58}, {"member": "point 1 of an evenly scattered sequence", "note": "Its own record lists a doubt.", "r²SCAN": 1.67}]}, {"quantity": "the greatest kinetic energy of any of the slab's atoms, in eV", "methods_and_checks": ["Each value is from one trajectory of a neutral atom into a slab at rest, by Born–Oppenheimer dynamics in VASP in the functional that is named. It hasn't been checked against measurements."], "members": [{"member": "a point 0.1 Å from the highest Hf atom", "r²SCAN": 10.28}, {"member": "point 1 of an evenly scattered sequence", "note": "Its own record lists a doubt.", "r²SCAN": 5.18}]}, {"quantity": "the potential energy at the step with the greatest force on the projectile, in eV", "methods_and_checks": ["Single points in VASP on structures from one r²SCAN trajectory for each member, counted from the slab at rest and the projectile far away. All the methods share those structures, and what an impact leaves is partly chance, so their agreement doesn't make a jump between members a trend. No such energy has been checked against a measurement."], "members": [{"member": "a point 0.1 Å from the highest Hf atom", "r²SCAN": 20.3, "r²SCAN+rVV10": 20.13, "PBEsol": 19.57, "RPBE": 21.06}, {"member": "point 1 of an evenly scattered sequence", "note": "Its own record lists a doubt.", "r²SCAN": 7.72, "r²SCAN+rVV10": 7.47, "PBEsol": 7.15, "RPBE": 8.45}], "agreement": {"margin": 0.2, "all methods": {"on_each_member's_sign": {"agree": 2, "disagree": 0}, "on_each_pair's_order": {"agree": 1, "disagree": 0}}, "r²SCAN+rVV10 against r²SCAN": {"on_each_member's_sign": {"agree": 2, "disagree": 0}, "on_each_pair's_order": {"agree": 1, "disagree": 0}, "mean_difference": -0.21, "mean_absolute_difference_as_percent_of_the_mean_size": 1.5, "mean_absolute_difference_in_changes_between_members_as_percent_of_their_mean_size": 0.6}, "PBEsol against r²SCAN": {"on_each_member's_sign": {"agree": 2, "disagree": 0}, "on_each_pair's_order": {"agree": 1, "disagree": 0}, "mean_difference": -0.65, "mean_absolute_difference_as_percent_of_the_mean_size": 4.6, "mean_absolute_difference_in_changes_between_members_as_percent_of_their_mean_size": 1.3}, "RPBE against r²SCAN": {"on_each_member's_sign": {"agree": 2, "disagree": 0}, "on_each_pair's_order": {"agree": 1, "disagree": 0}, "mean_difference": 0.745, "mean_absolute_difference_as_percent_of_the_mean_size": 5.3, "mean_absolute_difference_in_changes_between_members_as_percent_of_their_mean_size": 0.2}}}]}